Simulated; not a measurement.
{"formula": "Zr4IrPd3", "space_group": "Pm", "property": "orbital make-up of the electronic states", "method": {"name": "r²SCAN, with Löwdin's projections of the states", "program": "our DFT code", "known_error": "In our tests on 61 crystals, our DFT code and VASP agreed within 0.05 eV on a centre and 1 point on a share nine times in ten, but another choice of orbitals often changes a share by 10 to 60% of itself, and typically moves a centre by 0.1 eV, or by 0.3 for an early metal's d and 0.7 for a metal's p."}, "notes": ["Our DFT code projects the states on free atoms' orbitals, made orthogonal by Löwdin's method, and our own script averages over energy, so counts and shares are approximate.", "A shell's centre is the mean energy of the middle 80% of its filled states, over all its element's atoms, and its marks are the means around their 10% and 90% points. Its count includes its share of the bonds, so a formally empty shell has one too.", "Energies are from the Fermi level, and states are counted down to −12 eV, or −17 for Zr 4d. A shell may have gaps between its marks, so its centre is a mean and needn't be a level. Weight in a distant band can pull a mark far out, and the centre too.", "Densities of states are of both spins, and are converged to about 5%, except beside narrow peaks and in dips. Those at the Fermi level are averaged over about 0.1 eV, so beside a steep edge they take in its tail.", "The rest of the states lies in shells that aren't named, such as most elements' outer s, or in no orbital, as between the atoms. Most metals' empty p shells aren't projected on, so their neighbours' counts and shares take in part of that weight.", "These states are calculated without spin–orbit coupling, which would split Ir 5d."], "values": {"filled_shells": {"Zr 4d": {"electrons_per_atom": 2.9, "centre_eV": -2.45, "lower_mark_eV": -4.9, "upper_mark_eV": -0.3}, "Ir 5d": {"electrons_per_atom": 8.0, "centre_eV": -3.22, "lower_mark_eV": -4.8, "upper_mark_eV": -1.9}, "Pd 4d": {"electrons_per_atom": 9.2, "centre_eV": -3.95, "lower_mark_eV": -5.0, "upper_mark_eV": -2.6}}, "states_at_the_fermi_level_per_eV_per_atom": 0.7, "mean_states_per_eV_per_atom_in_ranges_from_the_fermi_level": {"−1.5 to 0 eV": 0.6, "−0.3 to 0 eV": 0.79, "0 to 0.3 eV": 0.72, "0 to 1.5 eV": 0.89}, "shares_at_the_fermi_level_percent": {"Zr 4d": 70, "Pd 4d": 7, "Ir 5d": 3, "the rest": 20}, "states_at_the_fermi_level_per_eV_per_atom_of_its_element": {"Zr 4d": 0.98, "Ir 5d": 0.17, "Pd 4d": 0.14}}, "structure": {"cell": {"a": 5.421, "b": 4.404, "c": 6.323, "beta": 89.33}, "sites": [["Zr", "1a", 0, 0, 0], ["Zr", "1a", 0.2298, 0, 0.4976], ["Zr", "1b", 0.5115, 0.5, 0.8621], ["Zr", "1b", 0.7106, 0.5, 0.3446], ["Ir", "1a", 0.5234, 0, 0.1315], ["Pd", "1a", 0.7123, 0, 0.6279], ["Pd", "1b", 0.023, 0.5, 0.7126], ["Pd", "1b", 0.197, 0.5, 0.2244]], "relaxed_in": "r²SCAN", "starting_structure": "a guess, made by putting other elements into another crystal's structure, and relaxing or resizing it with learned potentials"}, "ground_state": {"method": "r²SCAN", "program": "our DFT code", "energy_above_hull_meV_per_atom": 0, "magnetic_order": "none"}, "notes_on_the_results": {"notes": ["Within 1.5 eV of the Fermi level the density of states, per eV and atom and averaged over about 0.1 eV, is highest (1.33) at +1.20 eV. Within 1.5 eV of the Fermi level it is lowest (0.37) at −1.40 eV."]}, "run_times": {"this_property": ["Our DFT code, r²SCAN single point with density of states (8 atoms, 336 k-points, 1,980-point k-mesh for the density of states): 68 s on 16 vCPUs (AMD EPYC)."]}}